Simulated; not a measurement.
{"series": "Selective deposition: Hf(NMe₂)₄ [tetrakis(dimethylamido)hafnium] on a layer of NMe₃ [trimethylamine] on each surface", "what_changes": "the surface", "about": "These values are gathered from the members' own records, and the series may have further members that aren't given here. A pair of members is compared in the methods that have both. The methods disagree on it if two put it in opposite orders, each by more than any stated margin, and it's otherwise too close to tell if one is within that margin. Signs are counted likewise. A percentage is null where the mean size is within the margin. Agreement between methods doesn't show that they're right.", "quantities": [{"quantity": "the whole precursor's adsorption energy on the full layer, in eV", "methods_and_checks": ["Plane-wave PAW DFT on slabs in the DFT code. Learned potentials proposed the structures, r²SCAN+rVV10 converged them, and any other method is a single point on those. Energies have no zero-point terms. Each member has the fastest of its searched reactions, by transition-state theory at 250 °C and 10 Pa, so the sort can change along the series. A product can fall back until its by-product leaves, or until a further step uses it up, which is assumed to take a second. An H atom that splits off an arriving molecule on a metal is assumed not to return. The layer is one packing in a small periodic cell, on an ideal slab, and a missing molecule repeats in every cell. A real layer has a range of gaps, and boundaries and dirt, and can spread aside to make room. A co-reactant can also change it, as by hydrolysing a silane's remaining ligands. So these numbers don't say whether a real film grows. No barrier in a layer has been checked against a measurement. Forty cases on layers were searched again, from another seed and with twice the effort. In r²SCAN+rVV10, 76 bound states moved by 0.06 eV on average (5% of the binding), and three were lower by 0.2 to 0.9 eV. 126 reactions' tops moved by 0.15 eV (13% of their mean distance from the gas's level): 12 were lower by 0.2 to 1.3 eV, and 14 higher by 0.2 to 1.0. So the fastest rate at 250 °C moved over a hundredfold on 17 of 75 faces. Both searches share their potentials and their rules for sites, and can miss the same path. These are calculated steps on ideal slabs, and no forecast of whether or where a film grows, even where the methods agree. A rule that we built on such steps called 22 of 50 published cases of selective deposition rightly (44%), where always saying “no selectivity” gets 25."], "members": [{"member": "bare Ru(0001)", "r²SCAN+rVV10": -0.82, "rev-vdW-DF2": -0.68, "optB88-vdW": -0.95}, {"member": "bare W(110)", "r²SCAN+rVV10": -0.75, "rev-vdW-DF2": -0.61, "optB88-vdW": -0.86}], "agreement": {"margin": 0.1, "all methods": {"on_each_member's_sign": {"agree": 2, "disagree": 0}, "on_each_pair's_order": {"agree": 0, "disagree": 0, "too_close_to_tell": 1}}, "rev-vdW-DF2 against r²SCAN+rVV10": {"on_each_member's_sign": {"agree": 2, "disagree": 0}, "on_each_pair's_order": {"agree": 0, "disagree": 0, "too_close_to_tell": 1}, "mean_difference": 0.14, "mean_absolute_difference_as_percent_of_the_mean_size": 17.8, "mean_absolute_difference_in_changes_between_members_as_percent_of_their_mean_size": null}, "optB88-vdW against r²SCAN+rVV10": {"on_each_member's_sign": {"agree": 2, "disagree": 0}, "on_each_pair's_order": {"agree": 0, "disagree": 0, "too_close_to_tell": 1}, "mean_difference": -0.12, "mean_absolute_difference_as_percent_of_the_mean_size": 15.3, "mean_absolute_difference_in_changes_between_members_as_percent_of_their_mean_size": null}}}, {"quantity": "the energy of the fastest reaction's top on the full layer, from the reactants, in eV", "methods_and_checks": ["Plane-wave PAW DFT on slabs in the DFT code. Learned potentials proposed the structures, r²SCAN+rVV10 converged them, and any other method is a single point on those. Energies have no zero-point terms. Each member has the fastest of its searched reactions, by transition-state theory at 250 °C and 10 Pa, so the sort can change along the series. A product can fall back until its by-product leaves, or until a further step uses it up, which is assumed to take a second. An H atom that splits off an arriving molecule on a metal is assumed not to return. The layer is one packing in a small periodic cell, on an ideal slab, and a missing molecule repeats in every cell. A real layer has a range of gaps, and boundaries and dirt, and can spread aside to make room. A co-reactant can also change it, as by hydrolysing a silane's remaining ligands. So these numbers don't say whether a real film grows. No barrier in a layer has been checked against a measurement. Forty cases on layers were searched again, from another seed and with twice the effort. In r²SCAN+rVV10, 76 bound states moved by 0.06 eV on average (5% of the binding), and three were lower by 0.2 to 0.9 eV. 126 reactions' tops moved by 0.15 eV (13% of their mean distance from the gas's level): 12 were lower by 0.2 to 1.3 eV, and 14 higher by 0.2 to 1.0. So the fastest rate at 250 °C moved over a hundredfold on 17 of 75 faces. Both searches share their potentials and their rules for sites, and can miss the same path. These are calculated steps on ideal slabs, and no forecast of whether or where a film grows, even where the methods agree. A rule that we built on such steps called 22 of 50 published cases of selective deposition rightly (44%), where always saying “no selectivity” gets 25."], "members": [{"member": "bare Ru(0001)", "note": "Hf(NMe₂)₄ → C₈H₂₃HfN₄* + H*, by C–H scission.", "r²SCAN+rVV10": 0.48, "rev-vdW-DF2": 0.72, "optB88-vdW": 0.48}, {"member": "bare W(110)", "note": "Hf(NMe₂)₄ → C₈H₂₃HfN₄* + H*, by C–H scission. Somewhere on its path inhibitors have moved across the face, with no barrier calculated for that.", "r²SCAN+rVV10": 0.23, "rev-vdW-DF2": 0.47, "optB88-vdW": 0.26}], "agreement": {"margin": 0.1, "all methods": {"on_each_member's_sign": {"agree": 2, "disagree": 0}, "on_each_pair's_order": {"agree": 1, "disagree": 0}}, "rev-vdW-DF2 against r²SCAN+rVV10": {"on_each_member's_sign": {"agree": 2, "disagree": 0}, "on_each_pair's_order": {"agree": 1, "disagree": 0}, "mean_difference": 0.24, "mean_absolute_difference_as_percent_of_the_mean_size": 67.6, "mean_absolute_difference_in_changes_between_members_as_percent_of_their_mean_size": 0.0}, "optB88-vdW against r²SCAN+rVV10": {"on_each_member's_sign": {"agree": 2, "disagree": 0}, "on_each_pair's_order": {"agree": 1, "disagree": 0}, "mean_difference": 0.015, "mean_absolute_difference_as_percent_of_the_mean_size": 4.2, "mean_absolute_difference_in_changes_between_members_as_percent_of_their_mean_size": 12.0}}}, {"quantity": "the whole precursor's adsorption energy on the layer with one molecule missing, in eV", "methods_and_checks": ["Plane-wave PAW DFT on slabs in the DFT code. Learned potentials proposed the structures, r²SCAN+rVV10 converged them, and any other method is a single point on those. Energies have no zero-point terms. Each member has the fastest of its searched reactions, by transition-state theory at 250 °C and 10 Pa, so the sort can change along the series. A product can fall back until its by-product leaves, or until a further step uses it up, which is assumed to take a second. An H atom that splits off an arriving molecule on a metal is assumed not to return. The layer is one packing in a small periodic cell, on an ideal slab, and a missing molecule repeats in every cell. A real layer has a range of gaps, and boundaries and dirt, and can spread aside to make room. A co-reactant can also change it, as by hydrolysing a silane's remaining ligands. So these numbers don't say whether a real film grows. No barrier in a layer has been checked against a measurement. Forty cases on layers were searched again, from another seed and with twice the effort. In r²SCAN+rVV10, 76 bound states moved by 0.06 eV on average (5% of the binding), and three were lower by 0.2 to 0.9 eV. 126 reactions' tops moved by 0.15 eV (13% of their mean distance from the gas's level): 12 were lower by 0.2 to 1.3 eV, and 14 higher by 0.2 to 1.0. So the fastest rate at 250 °C moved over a hundredfold on 17 of 75 faces. Both searches share their potentials and their rules for sites, and can miss the same path. These are calculated steps on ideal slabs, and no forecast of whether or where a film grows, even where the methods agree. A rule that we built on such steps called 22 of 50 published cases of selective deposition rightly (44%), where always saying “no selectivity” gets 25."], "members": [{"member": "bare Ru(0001)", "r²SCAN+rVV10": -1.09, "rev-vdW-DF2": -0.87, "optB88-vdW": -1.18}, {"member": "bare W(110)", "r²SCAN+rVV10": -0.9, "rev-vdW-DF2": -0.73, "optB88-vdW": -1.01}], "agreement": {"margin": 0.1, "all methods": {"on_each_member's_sign": {"agree": 2, "disagree": 0}, "on_each_pair's_order": {"agree": 1, "disagree": 0}}, "rev-vdW-DF2 against r²SCAN+rVV10": {"on_each_member's_sign": {"agree": 2, "disagree": 0}, "on_each_pair's_order": {"agree": 1, "disagree": 0}, "mean_difference": 0.195, "mean_absolute_difference_as_percent_of_the_mean_size": 19.6, "mean_absolute_difference_in_changes_between_members_as_percent_of_their_mean_size": 26.3}, "optB88-vdW against r²SCAN+rVV10": {"on_each_member's_sign": {"agree": 2, "disagree": 0}, "on_each_pair's_order": {"agree": 1, "disagree": 0}, "mean_difference": -0.1, "mean_absolute_difference_as_percent_of_the_mean_size": 10.1, "mean_absolute_difference_in_changes_between_members_as_percent_of_their_mean_size": 10.5}}}, {"quantity": "the energy of the fastest reaction's top on the layer with one molecule missing, from the reactants, in eV", "methods_and_checks": ["Plane-wave PAW DFT on slabs in the DFT code. Learned potentials proposed the structures, r²SCAN+rVV10 converged them, and any other method is a single point on those. Energies have no zero-point terms. Each member has the fastest of its searched reactions, by transition-state theory at 250 °C and 10 Pa, so the sort can change along the series. A product can fall back until its by-product leaves, or until a further step uses it up, which is assumed to take a second. An H atom that splits off an arriving molecule on a metal is assumed not to return. The layer is one packing in a small periodic cell, on an ideal slab, and a missing molecule repeats in every cell. A real layer has a range of gaps, and boundaries and dirt, and can spread aside to make room. A co-reactant can also change it, as by hydrolysing a silane's remaining ligands. So these numbers don't say whether a real film grows. No barrier in a layer has been checked against a measurement. Forty cases on layers were searched again, from another seed and with twice the effort. In r²SCAN+rVV10, 76 bound states moved by 0.06 eV on average (5% of the binding), and three were lower by 0.2 to 0.9 eV. 126 reactions' tops moved by 0.15 eV (13% of their mean distance from the gas's level): 12 were lower by 0.2 to 1.3 eV, and 14 higher by 0.2 to 1.0. So the fastest rate at 250 °C moved over a hundredfold on 17 of 75 faces. Both searches share their potentials and their rules for sites, and can miss the same path. These are calculated steps on ideal slabs, and no forecast of whether or where a film grows, even where the methods agree. A rule that we built on such steps called 22 of 50 published cases of selective deposition rightly (44%), where always saying “no selectivity” gets 25."], "members": [{"member": "bare Ru(0001)", "note": "Hf(NMe₂)₄ → C₈H₂₃HfN₄* + H*, by C–H scission.", "r²SCAN+rVV10": -0.32, "rev-vdW-DF2": -0.08, "optB88-vdW": -0.29}, {"member": "bare W(110)", "note": "Hf(NMe₂)₄ → C₈H₂₃HfN₄* + H*, by C–H scission.", "r²SCAN+rVV10": -0.04, "rev-vdW-DF2": 0.34, "optB88-vdW": 0.22}], "agreement": {"margin": 0.1, "all methods": {"on_each_member's_sign": {"agree": 0, "disagree": 0, "too_close_to_tell": 2}, "on_each_pair's_order": {"agree": 1, "disagree": 0}}, "rev-vdW-DF2 against r²SCAN+rVV10": {"on_each_member's_sign": {"agree": 0, "disagree": 0, "too_close_to_tell": 2}, "on_each_pair's_order": {"agree": 1, "disagree": 0}, "mean_difference": 0.31, "mean_absolute_difference_as_percent_of_the_mean_size": 172.2, "mean_absolute_difference_in_changes_between_members_as_percent_of_their_mean_size": 50.0}, "optB88-vdW against r²SCAN+rVV10": {"on_each_member's_sign": {"agree": 1, "disagree": 0, "too_close_to_tell": 1}, "on_each_pair's_order": {"agree": 1, "disagree": 0}, "mean_difference": 0.145, "mean_absolute_difference_as_percent_of_the_mean_size": 80.6, "mean_absolute_difference_in_changes_between_members_as_percent_of_their_mean_size": 82.1}}}]}